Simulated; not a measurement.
{"series": "Wet etching by H₂O₂ with HCl, as an oxidant, with 3 further water molecules: MH with three M′H₃ groups, one of which leaves", "what_changes": "the elements M and M′", "about": "These values are gathered from the members' own records, and the series may have further members that aren't given here. A pair of members is compared in the methods that have both. The methods disagree on it if two put it in opposite orders, each by more than any stated margin, and it's otherwise too close to tell if one is within that margin. Signs are counted likewise. A percentage is null where the mean size is within the margin. Agreement between methods doesn't show that they're right.", "quantities": [{"quantity": "the free-energy barrier at 25 °C, in kJ/mol, as the largest rise from the separate reactants, their complex or an intermediate", "methods_and_checks": ["Each cluster is a free molecule, whose name gives the bond that breaks after a dash, or as atoms 1 and 2 of its SMILES, and one step's rate isn't a film's etch rate. The functionals' values are def2-TZVPD single points by PySCF 2.15.1, in SMD water unless another continuum is named, on B3LYP-D4's structures, which a learned potential proposed, and with B3LYP-D4's vibrations. Any CCSD(T) is Psi4 1.11's DLPNO, with MP2's correction to the basis limit and ωB97M-V's solvation. The separate reactants are the cluster alone, and the etchant with its waters, each at 1 mol/L but for water, which is pure. Every method's barrier is along the path whose top is the lowest found by ωB97M-V, though it may start from a minimum beside that path, and every method's highest free energy is on that same path, which needn't be the lowest by the other methods. These calculations missed their check against measurements. ωB97M-V's barriers are 13 kJ/mol (17%) off on average for molecules in water, and order 49 of 53 clearly different pairs rightly, but its differences are about as far off as the measured ones are large. Against films' etch rates it's 27 kJ/mol (30%) off for Si, Ge and their compounds, and 44 (54%) too low for metals' oxides. It orders only 24 of 35 clear pairs of films rightly, and wrongly makes nitride faster than silica in dilute HF, and Ge slower than Si in H₂O₂.", "In our oxidations by peroxides, ωB97M-V is on average 14 kJ/mol (about 12% of the barrier) above CCSD(T) at 100 highest saddles whose O–O is over 1.7 Å, by up to 49, but on average level with it at 292 shorter ones. So a barrier with a long O–O is probably too high, and its choice between two mechanisms with unlike O–O lengths is unreliable.", "The products' complex is the lowest oxidised form that was found, which may lie further steps beyond the last saddle.", "The etchant's parts start together, and the cost of bringing them together from a dilute bath is left out."], "members": [{"member": "SiH(SiH₃)₂–SiH₃", "note": "Oxidation in one step. Its zero leaves out the coming together of Cl⁻, H₃O⁺ and H₂O₂ from a dilute bath, whose free energy is +42 kJ/mol by ωB97M-V at 1 mol/L, from three waters round each. Its record lists a doubt.", "ωB97M-V": 142.0, "PBE0-D3(BJ)": 128.1, "r²SCAN-D4": 96.0, "LC-ωPBE-D3(BJ)": 162.4, "ωB97M-V in C-PCM": 154.1}, {"member": "SiH(GeH₃)₂–GeH₃", "note": "Oxidation in one step. Its zero leaves out the coming together of Cl⁻, H₃O⁺ and H₂O₂ from a dilute bath, whose free energy is +42 kJ/mol by ωB97M-V at 1 mol/L, from three waters round each. Its record lists a doubt.", "ωB97M-V": 141.2, "PBE0-D3(BJ)": 133.4, "LC-ωPBE-D3(BJ)": 160.2, "ωB97M-V in C-PCM": 151.2}, {"member": "GeH(SiH₃)₂–SiH₃", "note": "Oxidation in one step. Its zero leaves out the coming together of Cl⁻, H₃O⁺ and H₂O₂ from a dilute bath, whose free energy is +42 kJ/mol by ωB97M-V at 1 mol/L, from three waters round each. Its record lists a doubt.", "ωB97M-V": 139.3, "PBE0-D3(BJ)": 124.9, "r²SCAN-D4": 93.5, "LC-ωPBE-D3(BJ)": 159.2, "ωB97M-V in C-PCM": 151.5}, {"member": "GeH(GeH₃)₂–GeH₃", "note": "Oxidation in one step. Its zero leaves out the coming together of Cl⁻, H₃O⁺ and H₂O₂ from a dilute bath, whose free energy is +42 kJ/mol by ωB97M-V at 1 mol/L, from three waters round each.", "ωB97M-V": 150.8, "PBE0-D3(BJ)": 131.9, "r²SCAN-D4": 95.7, "LC-ωPBE-D3(BJ)": 179.0, "ωB97M-V in C-PCM": 157.0}]}, {"quantity": "the path's highest free energy above the separate reactants at 25 °C, in kJ/mol", "methods_and_checks": ["Each cluster is a free molecule, whose name gives the bond that breaks after a dash, or as atoms 1 and 2 of its SMILES, and one step's rate isn't a film's etch rate. The functionals' values are def2-TZVPD single points by PySCF 2.15.1, in SMD water unless another continuum is named, on B3LYP-D4's structures, which a learned potential proposed, and with B3LYP-D4's vibrations. Any CCSD(T) is Psi4 1.11's DLPNO, with MP2's correction to the basis limit and ωB97M-V's solvation. The separate reactants are the cluster alone, and the etchant with its waters, each at 1 mol/L but for water, which is pure. Every method's barrier is along the path whose top is the lowest found by ωB97M-V, though it may start from a minimum beside that path, and every method's highest free energy is on that same path, which needn't be the lowest by the other methods. These calculations missed their check against measurements. ωB97M-V's barriers are 13 kJ/mol (17%) off on average for molecules in water, and order 49 of 53 clearly different pairs rightly, but its differences are about as far off as the measured ones are large. Against films' etch rates it's 27 kJ/mol (30%) off for Si, Ge and their compounds, and 44 (54%) too low for metals' oxides. It orders only 24 of 35 clear pairs of films rightly, and wrongly makes nitride faster than silica in dilute HF, and Ge slower than Si in H₂O₂.", "In our oxidations by peroxides, ωB97M-V is on average 14 kJ/mol (about 12% of the barrier) above CCSD(T) at 100 highest saddles whose O–O is over 1.7 Å, by up to 49, but on average level with it at 292 shorter ones. So a barrier with a long O–O is probably too high, and its choice between two mechanisms with unlike O–O lengths is unreliable.", "The products' complex is the lowest oxidised form that was found, which may lie further steps beyond the last saddle.", "The etchant's parts start together, and the cost of bringing them together from a dilute bath is left out."], "members": [{"member": "SiH(SiH₃)₂–SiH₃", "ωB97M-V": 142.0, "PBE0-D3(BJ)": 128.1, "r²SCAN-D4": 96.0, "LC-ωPBE-D3(BJ)": 162.4, "ωB97M-V in C-PCM": 154.1}, {"member": "SiH(GeH₃)₂–GeH₃", "ωB97M-V": 141.2, "PBE0-D3(BJ)": 133.4, "LC-ωPBE-D3(BJ)": 160.2, "ωB97M-V in C-PCM": 151.2}, {"member": "GeH(SiH₃)₂–SiH₃", "ωB97M-V": 139.3, "PBE0-D3(BJ)": 124.9, "r²SCAN-D4": 93.5, "LC-ωPBE-D3(BJ)": 159.2, "ωB97M-V in C-PCM": 151.5}, {"member": "GeH(GeH₃)₂–GeH₃", "ωB97M-V": 150.8, "PBE0-D3(BJ)": 131.9, "r²SCAN-D4": 95.7, "LC-ωPBE-D3(BJ)": 179.0, "ωB97M-V in C-PCM": 157.0}]}]}